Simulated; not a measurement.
{"property": "nucleation of a metal on a surface: a small cluster, flat against heaped", "metal": "Ti", "atoms": 3, "substrate": "monolayer WSe₂", "series": ["Ti clusters on monolayer WSe₂, by the number of atoms", "Clusters of 3 atoms on monolayer WSe₂, by the metal", "Clusters of 3 Ti atoms, by the substrate"], "slab": "It's one free-standing layer. Its cell has 48 atoms.", "method": "Plane-wave PAW DFT, with a dipole correction, a 2×2 k-mesh and 0.03 eV of Gaussian smearing, from which the energies are extrapolated to none. r²SCAN+rVV10 (cutoff 450 eV) chose the structures. PBEsol (420 eV) and rev-vdW-DF2 (420 eV) relaxed those again wherever they give a value, with no wider search. Each of these has its own lattice constant. In the DFT code each final energy had a search for lower electronic states with collinear spins, which doesn't try every magnetic order. There is no spin–orbit, zero-point or thermal term, and no vibrations were calculated. The free atom is in each method's lowest state, which needn't be the real atom's.", "search": "The learned potentials PET-MAD-S v1.6.0 and PET-OMat-S v1.0.0 (with D3) and a third one relaxed 370 random, grown and altered starts, and any that split or came within 4.3 Å of its periodic image was dropped. r²SCAN+rVV10 at 450 eV on a 1×1 k-mesh shifted off Γ began to relax 13 of their low structures, and went on with 5, of which 4 had the full settings. A potential also chose some of the relaxations' steps, but every structure here ends on DFT's own forces (at most 0.06 eV/Å, or 0.08 in the other relaxed methods).", "definitions": "A cluster is heaped if an atom sits on top of others, or stands over 1.2 Å above one and clearly further from the slab, so an upright one counts. Any other is called flat, and can be tilted, puckered or even three-dimensional. Either may be a saddle. One under which a bond of the slab has parted counts apart, as reacted. Reactions, alloying and defects weren't searched for. But for their difference, the energies are of the lower of flat and heaped, and a positive binding is a gain.", "known_errors": "This method missed our own marks against measurements. In r²SCAN+rVV10, dimers' binding on metals had a median error of 47% (0.09 eV; always guessing the measured median gives 34%), too strong in 6 of 14, with the right sign in 10 of 11 changes over 0.1 eV. Lone atoms' binding, nearly all on metals, had a median error of 26% (0.53 eV; always guessing the measured median gives 15%), too strong in 21 of 26, with the right sign in 48 of 62 changes over 0.1 eV. Whether the flat cluster of six is the lower gave the observed wetting in 50 of 59 pairs, and wrongly said 'wets' in 9 and 'does not wet' in 0, while guessing that metals alone are wetted gets 50. No nitride, silica or passivated face was among these. A search of twice the effort from another seed, on 25 random pairs of this sort, ended over 0.1 eV lower for 8 of 129 structures and as much higher for 1 (by at most 1.2 eV, or 11% of that one's binding against free atoms). It found 6 forms that the first hadn't, and missed 3. With a denser mesh (and a metal one layer thicker) or a wider sheet, the binding per atom of 12 clusters of four against free atoms moved by at most 0.09 eV (2%). Heaped less flat moved by at most 0.11 eV (10% of its mean size), but for one case whose new search missed the lowest heap, by 2.0 eV.", "doubts": ["Some of these results are doubtful; see the notes after them."], "energies_eV": {"heaped less flat, for the whole cluster (positive if flat is lower)": {"r²SCAN+rVV10": 1.95, "PBEsol": 2.52, "rev-vdW-DF2": 2.0}, "binding per atom, against lone adatoms": {"r²SCAN+rVV10": 1.11}, "binding of the last atom, against a lone adatom": {"r²SCAN+rVV10": 2.43}, "energy per atom over the bulk metal": {"r²SCAN+rVV10": 2.23, "PBEsol": 2.11, "rev-vdW-DF2": 2.12}, "binding per atom, against free atoms": {"r²SCAN+rVV10": 2.65, "PBEsol": 3.71, "rev-vdW-DF2": 3.26}}, "agreement_on_the_sign": {"heaped less flat, for the whole cluster (positive if flat is lower)": "all 3 methods agree", "binding per atom, against lone adatoms": "all 3 methods agree"}, "reacted_over_the_lowest_intact_in_r²SCAN+rVV10_eV": -3.32, "structures_in_r²SCAN+rVV10": {"surface_cell_ang": [[13.2, 0.0], [6.6, 11.43]], "flat": {"shape": "planar", "raised_atoms": 0, "distances_between_neighbours_ang": [2.63, 2.64, 2.64], "each_atom's_nearest_in_the_slab_ang": ["Se 2.38, Se 2.38", "Se 2.38, Se 2.38", "Se 2.38, Se 2.38"], "heights_over_the_clean_slab's_highest_atom_but_H_ang": [1.59, 1.59, 1.59], "largest_move_of_a_slab_atom_but_H_ang": 0.24, "bader_charge_e": 2.35, "atoms'_Hirshfeld_moments_muB": [0.0, 0.0, 0.0], "moment_of_the_cell_muB": 0.0, "highest_filled_and_lowest_empty_level_on_the_mesh_from_the_vacuum_eV": [-3.85, -3.14], "binding_within_the_cluster_lifted_off_and_frozen_eV": 3.34, "binding_of_that_frozen_cluster_to_the_slab_eV": 4.6, "distance_to_its_periodic_image_ang": 10.6, "atoms_from_its_middle_ang": ["Ti -1.32 0.76 0.00", "Ti 0.00 -1.52 0.00", "Ti 1.32 0.76 0.00"], "nearest_slab_atoms_ang": ["Se 0.00 2.11 -1.46", "Se 1.83 -1.05 -1.46", "Se -1.83 -1.06 -1.46", "Se 3.27 1.89 -1.58", "Se 0.00 -3.77 -1.58", "Se -3.27 1.89 -1.58", "W 1.57 0.91 -3.24", "W -1.57 0.91 -3.24", "W 0.00 -1.81 -3.24"]}, "heaped": {"shape": "planar", "raised_atoms": 1, "distances_between_neighbours_ang": [2.32, 2.34, 2.4], "each_atom's_nearest_in_the_slab_ang": ["Se 4.09", "Se 2.67, Se 2.76", "Se 2.71, Se 2.74"], "heights_over_the_clean_slab's_highest_atom_but_H_ang": [3.76, 2.13, 2.16], "largest_move_of_a_slab_atom_but_H_ang": 0.06, "bader_charge_e": 1.05, "atoms'_Hirshfeld_moments_muB": [1.4, 1.6, 1.3], "moment_of_the_cell_muB": 4.0, "highest_filled_and_lowest_empty_level_on_the_mesh_from_the_vacuum_eV": [-3.44, -3.24], "binding_within_the_cluster_lifted_off_and_frozen_eV": 3.87, "binding_of_that_frozen_cluster_to_the_slab_eV": 2.13, "distance_to_its_periodic_image_ang": 10.8, "atoms_from_its_middle_ang": ["Ti -0.03 0.79 1.07", "Ti -1.19 -0.39 -0.55", "Ti 1.21 -0.40 -0.52"], "nearest_slab_atoms_ang": ["Se -1.60 1.16 -2.69", "Se 1.71 1.15 -2.68", "Se 0.06 -1.70 -2.64", "Se -3.23 -1.69 -2.65", "Se 3.35 -1.69 -2.65"]}, "reacted": {"shape": "planar", "distances_between_neighbours_ang": [2.48, 2.49, 2.57], "each_atom's_nearest_in_the_slab_ang": ["Se 2.48, Se 2.53, Se 2.71", "W 2.57, Se 2.65, Se 2.72, Se 2.75, W 2.91, W 2.93", "Se 2.51, Se 2.52, Se 2.74"], "heights_over_the_clean_slab's_highest_atom_but_H_ang": [1.56, 0.26, 1.57], "slab_bonds_parted": {"Se–W": 3}, "largest_move_of_a_slab_atom_but_H_ang": 2.98, "bader_charge_e": 2.93, "atoms'_Hirshfeld_moments_muB": [1.4, 0.6, 1.5], "moment_of_the_cell_muB": 4.0, "highest_filled_and_lowest_empty_level_on_the_mesh_from_the_vacuum_eV": [-4.17, -3.66], "distance_to_its_periodic_image_ang": 10.6, "atoms_from_its_middle_ang": ["Ti -0.19 1.39 0.43", "Ti -0.96 -0.58 -0.87", "Ti 1.15 -0.80 0.44"], "nearest_slab_atoms_ang": ["Se -0.96 -0.55 1.78", "Se 2.95 -0.20 -1.21", "Se 1.29 2.64 -1.20", "W -2.13 -1.23 -3.07", "Se -2.06 2.59 -1.13", "Se -2.05 -3.05 -1.24", "Se 1.20 -3.05 -1.12", "Se -3.66 -0.25 -1.24", "W 1.16 -1.14 -2.79", "W -0.42 1.58 -2.78"]}}, "lone_adatom": {"binding_against_the_free_atom_eV": {"r²SCAN+rVV10": 1.54}, "in_r²SCAN+rVV10": {"each_atom's_nearest_in_the_slab_ang": ["Se 2.54, Se 2.57, Se 2.58"], "heights_over_the_clean_slab's_highest_atom_but_H_ang": [1.68], "largest_move_of_a_slab_atom_but_H_ang": 0.13, "bader_charge_e": 0.81, "atoms'_Hirshfeld_moments_muB": [2.6], "moment_of_the_cell_muB": 4.0, "highest_filled_and_lowest_empty_level_on_the_mesh_from_the_vacuum_eV": [-3.73, -3.32]}}, "free_atom's_unpaired_electrons": {"r²SCAN+rVV10": 4.0, "PBEsol": 4.0, "rev-vdW-DF2": 3.5, "HSE06+D3(BJ)": 2.0}, "bulk_metal_cohesive_energy_eV": {"r²SCAN+rVV10": 4.87, "PBEsol": 5.82, "rev-vdW-DF2": 5.38}, "clean_slab_in_r²SCAN+rVV10": {"band_edges_from_the_vacuum_on_a_3x3_mesh_through_Gamma_eV": [-5.35, -3.64]}, "other_runs": "Those of the lone adatom, the clean slab and the other references are in this pair's record of two atoms, and each smaller cluster's in its own.", "notes_on_the_results": {"doubts": ["With 3 Ti a reacted structure lies lower in r²SCAN+rVV10, so the intact ones that the energies use are only metastable."]}, "run_times": ["relaxations with a learned potential, and not DFT, 4 runs (51 atoms): 1 to 10 s each on one shared H100.", "search for a cluster's structures on the learned potential PET-MAD-S v1.6.0 (51 atoms): 339 s on 8 vCPUs (AMD EPYC).", "search for a cluster's structures on the learned potential PET-OMat-S v1.0.0 (51 atoms): 224 s on 8 vCPUs (AMD EPYC).", "r²SCAN+rVV10 points of a first look at a cluster, in the DFT code, 5 runs (51 atoms): 114 to 283 s each on 8 vCPUs (AMD EPYC).", "r²SCAN+rVV10 points of a first look at a cluster (first steps chosen on PET-MAD-S v1.6.0, corrected to them), in the DFT code, 3 runs (51 atoms): 147 to 342 s each on 8 vCPUs (AMD EPYC).", "r²SCAN+rVV10 points of a first look at a cluster (first steps chosen on PET-OMat-S v1.0.0, corrected to them), in the DFT code, 5 runs (51 atoms): 180 to 419 s each on 8 vCPUs (AMD EPYC).", "r²SCAN+rVV10 points that relax a cluster (first steps chosen on PET-OMat-S v1.0.0, corrected to them), in the DFT code, 3 runs (51 atoms): 85 to 1,081 s each on 8 vCPUs (AMD EPYC).", "r²SCAN+rVV10 points that relax a cluster, in the DFT code (51 atoms): 394 s on 8 vCPUs (AMD EPYC).", "r²SCAN+rVV10 points that relax a cluster (first steps chosen on PET-MAD-S v1.6.0, corrected to them), in the DFT code (51 atoms): 664 s on 8 vCPUs (AMD EPYC).", "r²SCAN+rVV10 points that relax a cluster, with the search for lower states (first steps chosen on PET-OMat-S v1.0.0, corrected to them), in the DFT code, 2 runs (51 atoms): 384 to 1,710 s each on 16 vCPUs (AMD EPYC).", "r²SCAN+rVV10 points that relax a cluster, with the search for lower states, in the DFT code (51 atoms): 1,477 s on 16 vCPUs (AMD EPYC).", "r²SCAN+rVV10 points that relax a cluster, with the search for lower states (first steps chosen on PET-MAD-S v1.6.0, corrected to them), in the DFT code (51 atoms): 2,322 s on 16 vCPUs (AMD EPYC).", "PBEsol points that relax a cluster, with the search for lower states (first steps chosen on PET-OMat-S v1.0.0, corrected to them), in the DFT code (51 atoms): 154 s on 16 vCPUs (AMD EPYC).", "rev-vdW-DF2 points that relax a cluster, with the search for lower states (first steps chosen on PET-OMat-S v1.0.0, corrected to them), in the DFT code (51 atoms): 156 s on 16 vCPUs (AMD EPYC).", "r²SCAN+rVV10 single points of a cluster lifted off its slab, with the search for lower states, in the DFT code, 2 runs (3 atoms): 267 to 668 s each on 8 vCPUs (AMD EPYC).", "PBEsol points that relax a cluster, with the search for lower states, in the DFT code (51 atoms): 409 s on 16 vCPUs (AMD EPYC).", "rev-vdW-DF2 points that relax a cluster, with the search for lower states, in the DFT code (51 atoms): 433 s on 16 vCPUs (AMD EPYC)."]}